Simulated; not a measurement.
{"formula": "NaV5Se8", "space_group": "Cm", "property": "Bader charges", "method": {"name": "r²SCAN, with Bader's analysis of the density", "program": "our DFT code", "known_error": "In our tests on over 100 crystals, our DFT code's and VASP's mean charges of an element differed by 0.01 e in the median, and by about 0.3 e at most, in perchlorates, where our DFT code's match a calculation with all the electrons."}, "notes": ["Sites are numbered by element in the order of the structure's list, and are given only where an element's atoms differ by 0.05 e or more.", "A Bader charge is not an oxidation state: in a salt it's usually smaller, and in an alloy it also counts how the atoms share the space.", "Our own script averages the atoms' charges, and gives any maximum of the density on a bond between two like atoms of a non-metal or metalloid to those atoms.", "The remaining notes are on the crystal's structure and ground state.", "r²SCAN can choose the wrong magnetic order, or give one to a crystal that really has none."], "caution": "The crystal's structure or ground state is in some doubt; see the notes after the results.", "values": {"mean_charges_e": {"Na": 0.89, "V": 1.37, "Se": -0.97}, "charges_of_unlike_sites_e": {"V1": 1.4, "V2": 1.35, "V3": 1.37, "V4": 1.36, "V5": 1.36, "Se1": -0.96, "Se2": -1.02, "Se3": -0.85, "Se4": -0.99, "Se5": -1.01, "Se6": -0.97, "Se7": -1.02, "Se8": -0.92}, "mean_basin_volumes_Å3": {"Na": 11.5, "V": 10.6, "Se": 28.7}}, "structure": {"cell": {"a": 18.934, "b": 3.66, "c": 8.848, "beta": 106.43}, "sites": [["Na", "2a", 0, 0, 0], ["V", "2a", 0.1284, 0, 0.465], ["V", "2a", 0.1811, 0, 0.8384], ["V", "2a", 0.4628, 0, 0.5018], ["V", "2a", 0.7581, 0, 0.138], ["V", "2a", 0.8268, 0, 0.5251], ["Se", "2a", 0.0476, 0, 0.6464], ["Se", "2a", 0.2373, 0, 0.3393], ["Se", "2a", 0.3075, 0, 0.0021], ["Se", "2a", 0.395, 0, 0.7042], ["Se", "2a", 0.5494, 0, 0.3046], ["Se", "2a", 0.6318, 0, 0.9805], ["Se", "2a", 0.713, 0, 0.65], ["Se", "2a", 0.8946, 0, 0.3269]], "relaxed_in": "r²SCAN", "starting_structure": "a guess, made by putting other elements into another crystal's structure, and relaxing or resizing it with learned potentials"}, "ground_state": {"method": "r²SCAN", "program": "our DFT code", "energy_above_hull_meV_per_atom": 19, "magnetic_order": "ferromagnetic"}, "notes_on_the_results": {"notes": ["The remaining notes are on the crystal's structure and ground state.", "The crystal's relaxation began in space group C2/m with 14 atoms in the primitive cell, and didn't keep that symmetry.", "Calculated moments can open a gap as narrow as this crystal's in one that is really a metal, as r²SCAN's do in TaSe₂, though a real gap may also be wider."]}, "run_times": {"this_property": ["Our DFT code, r²SCAN single point with Bader charges (14 atoms, 150 k-points, spin-polarised): 97 s on 16 vCPUs (Intel Xeon)."]}}